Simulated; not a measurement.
{"series": "Adsorption of AlMe2Cl on bare HfO₂", "what_changes": "its form and face", "about": "These values are gathered from the members' own records, and the series may have further members that aren't given here. A pair of members is compared in the methods that have both. The methods disagree on it if two put it in opposite orders, each by more than any stated margin, and it's otherwise too close to tell if one is within that margin. Signs are counted likewise. A percentage is null where the mean size is within the margin. Agreement between methods doesn't show that they're right.", "quantities": [{"quantity": "adsorption energy, in eV", "methods_and_checks": ["Plane-wave PAW DFT, with one adsorbate in a periodic slab's cell. A learned potential proposed the poses, r²SCAN+rVV10 relaxed the best, and the other functionals took its lowest structure, which they relaxed again on metals and left as it was elsewhere, so another form may be lower in them. Each value is for the lowest structure found in which the adsorbate stays whole, counted from the clean slab and the free adsorbate, and is negative for binding. A member that reacted in every start, or in effect in its lowest structure, is missing. Reactions weren't searched for and no barrier was calculated, so a member with no remark on a lower product may be only metastable too. Members can also differ in their cell, as each one's coverage shows, and unlike surfaces in their slab's thickness and in how fully they're ended."], "members": [{"member": "bare monoclinic HfO₂(-111)", "note": "0.8 per nm²; Al bonded to the surface's O at 1.76 Å; counted from the monomer, though its vapour can be largely dimers; its class is unchecked against measurements", "r²SCAN+rVV10": -2.94, "rev-vdW-DF2": -2.51, "RPBE-D3": -2.32, "HSE06-D3": -3.08, "ωB97M-V": -3.0}, {"member": "bare monoclinic HfO₂(001)", "note": "0.9 per nm²; Cl bonded to the surface's Hf at 2.46 Å, with 1 Hf–O bond of the slab opened; counted from a metastable form of the clean slab; counted from the monomer, though its vapour can be largely dimers; its class is unchecked against measurements", "r²SCAN+rVV10": -3.39, "rev-vdW-DF2": -2.9, "RPBE-D3": -2.68, "HSE06-D3": -3.56, "ωB97M-V": -3.39}, {"member": "bare amorphous HfO₂", "note": "0.8 per nm²; Cl bonded to the surface's Hf at 2.52 Å; counted from the monomer, though its vapour can be largely dimers; its class is unchecked against measurements", "r²SCAN+rVV10": -3.27, "rev-vdW-DF2": -2.89, "RPBE-D3": -2.69, "HSE06-D3": -3.41, "ωB97M-V": -3.36}], "agreement": {"margin": 0.05, "all methods": {"on_each_member's_sign": {"agree": 3, "disagree": 0}, "on_each_pair's_order": {"agree": 2, "disagree": 0, "too_close_to_tell": 1}}, "rev-vdW-DF2 against r²SCAN+rVV10": {"on_each_member's_sign": {"agree": 3, "disagree": 0}, "on_each_pair's_order": {"agree": 2, "disagree": 0, "too_close_to_tell": 1}, "mean_difference": 0.433, "mean_absolute_difference_as_percent_of_the_mean_size": 13.5, "mean_absolute_difference_in_changes_between_members_as_percent_of_their_mean_size": 24.4}, "RPBE-D3 against r²SCAN+rVV10": {"on_each_member's_sign": {"agree": 3, "disagree": 0}, "on_each_pair's_order": {"agree": 2, "disagree": 0, "too_close_to_tell": 1}, "mean_difference": 0.637, "mean_absolute_difference_as_percent_of_the_mean_size": 19.9, "mean_absolute_difference_in_changes_between_members_as_percent_of_their_mean_size": 28.9}, "HSE06-D3 against r²SCAN+rVV10": {"on_each_member's_sign": {"agree": 3, "disagree": 0}, "on_each_pair's_order": {"agree": 3, "disagree": 0}, "mean_difference": -0.15, "mean_absolute_difference_as_percent_of_the_mean_size": 4.7, "mean_absolute_difference_in_changes_between_members_as_percent_of_their_mean_size": 6.7}, "ωB97M-V against r²SCAN+rVV10": {"on_each_member's_sign": {"agree": 3, "disagree": 0}, "on_each_pair's_order": {"agree": 2, "disagree": 0, "too_close_to_tell": 1}, "mean_difference": -0.05, "mean_absolute_difference_as_percent_of_the_mean_size": 1.6, "mean_absolute_difference_in_changes_between_members_as_percent_of_their_mean_size": 20.0}}}]}